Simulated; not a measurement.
{"formula": "Fr2CaBr4", "space_group": "I4/mmm", "property": "Bader charges", "method": {"name": "r²SCAN+rVV10, with Bader's analysis of the density", "program": "our DFT code", "known_error": "In our tests on over 100 crystals, our DFT code's and VASP's mean charges of an element differed by 0.01 e in the median, and by about 0.3 e at most, in perchlorates, where our DFT code's match a calculation with all the electrons."}, "notes": ["A Bader charge is not an oxidation state: in a salt it's usually smaller, and in an alloy it also counts how the atoms share the space.", "Our own script averages the atoms' charges, and gives any maximum of the density on a bond between two like atoms of a non-metal or metalloid to those atoms.", "The values leave out spin–orbit coupling.", "The remaining notes are on the crystal's structure and ground state.", "Nearly all the compounds of Fr from which the hull is built are copies of like elements' compounds, so a missing competing phase is likelier than usual.", "The gap of a halide in r²SCAN+rVV10 is typically 25 to 35% too narrow, by our tests.", "With spin–orbit coupling a gap in r²SCAN+rVV10 is usually too narrow, so it needn't be nearer the real one than the gap without."], "structure": {"cell": {"a": 5.635, "c": 18.223}, "sites": [["Fr", "4e", 0, 0, 0.3574], ["Ca", "2a", 0, 0, 0], ["Br", "4c", 0, 0.5, 0], ["Br", "4e", 0, 0, 0.158]], "relaxed_in": "r²SCAN+rVV10", "starting_structure": "a guess, made by putting other elements into another crystal's structure, with its cell estimated from like compounds, by learned potentials and a fit to DFT's volumes"}, "values": {"mean_charges_e": {"Fr": 0.86, "Ca": 1.55, "Br": -0.82}, "mean_basin_volumes_Å3": {"Fr": 45.3, "Ca": 13.2, "Br": 42.8}}, "ground_state": {"method": "r²SCAN+rVV10", "program": "our DFT code", "energy_above_hull_meV_per_atom": 9, "magnetic_order": "none"}, "notes_on_the_results": {"notes": ["The basins leave out 5% of the cell, where the density is under 0.001 electrons per bohr³."]}, "run_times": {"this_property": ["Our DFT code, r²SCAN+rVV10 single point with Bader charges (7 atoms, 147 k-points): 39 s on 4 vCPUs (Intel Xeon)."]}}